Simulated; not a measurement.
{"property": "segregation of a dopant, solute or vacancy to a planar fault", "host": "SiC", "host_structure": "4H", "fault": "quadruple Shockley stacking fault (4,4) on (0 0 0 1)", "guest": "interstitial Na, at a charge of +1", "series": ["Interstitials at the quadruple Shockley stacking fault (4,4) on (0 0 0 1) in 4H-SiC"], "definition": "A segregation energy is that of the cell with the guest at a site, less that with it at the reference, 15.1 Å from the fault's middle. A negative one means that the fault binds the guest. The fault's numbers are Zhdanov's, counted towards the Si face. The cell has a uniform background of opposite charge, and no free carriers. The record is for this charge alone, which needn't be the stable one. The fault is polar: in r²SCAN an electron's potential energy steps by −0.251 eV across it, as the height rises towards the cation face. So a positive guest lies 0.251 eV higher anywhere above the fault, until free carriers screen the step. Its energies are shifted to count from the crystal on the other side, with the repeated cell's own field taken out. Every method takes r²SCAN's step, so they agree more than they otherwise would. ", "method": "r²SCAN in VASP 6.6.1, with plane waves and PAW, in a fixed periodic cell of 288 sites, in which the faults lie 30 Å apart and the guest 10.7 Å from its images. The learned potential PET-MAD, which knows no charge, relaxed 37 starts, in the empty spheres and bonds near the fault and far from it. r²SCAN relaxed every atom from 27 starts, among them the potential's lowest forms, shaken and without symmetry. It took the PAW files C, Si and Na_pv, and our own optimiser moved the atoms. Any Bader charges are critic2's, on VASP's grid, and any moments are within the PAW spheres. The plane waves had a cutoff of 500 eV, with Gaussian smearing of 0.01 eV, and energies are taken to zero width. The k-mesh was 2×2×1, shifted off Γ. Each final structure was run with and without spin, unless it had closed shells and a gap of over 0.4 eV, and the lower state kept. HSE06 and PBEsol repeated the main sites as single points on r²SCAN's structures, at 500 and 500 eV. The structures were scaled by 1.001 for PBEsol, which brings the pure host to that functional's own volume. HSE06 began from r²SCAN's spin, at the one k-point (¼, ¼, ¼) and with a coarser grid for the orbitals, and its energies add r²SCAN's change from those to its own mesh and grid. There is no spin–orbit coupling, and no vibration or temperature. Neighbours are listed out to 2.30 Å, or to 1.22 times the nearest one's distance if that is more. The clean fault's and the perfect crystal's values are from smaller cells, with their own meshes and cutoffs. VASP's warning BRMIX is harmless where it comes from starting a charged cell with neutral atoms' densities.", "known_errors": "No segregation energy has been checked against a measurement. Wider or longer cells moved ten guests' energies by 0.003 eV (3%) on average, and at most by 0.019. A search with about three times the starts, and harder shakes, changed one of 32 cases drawn at random by over 0.01 eV: an interstitial H, by 0.08. None of those guests had a lone pair. Any checks and tests that are quoted were made in another program, our DFT code, on like cells. On 33 cases in semiconductors, the two programs' segregation energies differed on average by 0.005 eV (2%) in r²SCAN and 0.004 (2%) in HSE06, and at most by 0.04 of 1.5 eV.", "segregation_energy_on_the_lowest_site_found_near_the_fault's_middle_eV": {"r2SCAN": 0.125, "HSE06": 0.126, "PBEsol": 0.125}, "agreement": "The methods agree on the sign. They span 0.001, or 1% of their mean size.", "sites": [{"height_ang": -0.02, "segregation_energy_eV": {"r2SCAN": 0.125, "HSE06": 0.126, "PBEsol": 0.125}, "r2SCAN": {"neighbours_ang": "3 C at 2.087, 3 Si at 2.187, 3 C at 2.367, 3 Si at 2.474", "bader_charge_e": 0.7, "gap_on_a_mesh_that_misses_the_band_edges_eV": 2.21}}, {"height_ang": -2.21, "segregation_energy_eV": {"r2SCAN": 1.508}, "r2SCAN": {"neighbours_ang": "4 C at 1.986, 3 Si at 2.320, 3 Si at 2.325", "bader_charge_e": 0.7, "gap_on_a_mesh_that_misses_the_band_edges_eV": 2.17}}, {"height_ang": 2.21, "segregation_energy_eV": {"r2SCAN": 1.917}, "r2SCAN": {"neighbours_ang": "2 Si at 2.107, 2 Si at 2.110, 3 C at 2.207, 3 C at 2.216", "bader_charge_e": 0.7, "gap_on_a_mesh_that_misses_the_band_edges_eV": 2.16}}, {"height_ang": 2.82, "segregation_energy_eV": {"r2SCAN": 1.538}, "r2SCAN": {"neighbours_ang": "4 C at 1.986, 3 Si at 2.319, 3 Si at 2.324", "bader_charge_e": 0.7, "gap_on_a_mesh_that_misses_the_band_edges_eV": 2.12}}, {"height_ang": -2.82, "segregation_energy_eV": {"r2SCAN": 1.887}, "r2SCAN": {"neighbours_ang": "4 Si at 2.110, 3 C at 2.207, 3 C at 2.219", "bader_charge_e": 0.7, "gap_on_a_mesh_that_misses_the_band_edges_eV": 2.13}}, {"height_ang": -4.73, "segregation_energy_eV": {"r2SCAN": 1.459}, "r2SCAN": {"neighbours_ang": "4 C at 1.986, 4 Si at 2.320, 2 Si at 2.325", "bader_charge_e": 0.7, "gap_on_a_mesh_that_misses_the_band_edges_eV": 2.17}}, {"height_ang": 4.73, "segregation_energy_eV": {"r2SCAN": 1.97}, "r2SCAN": {"neighbours_ang": "4 Si at 2.109, 3 C at 2.209, 3 C at 2.218", "bader_charge_e": 0.7, "gap_on_a_mesh_that_misses_the_band_edges_eV": 2.05}}, {"height_ang": -12.28, "segregation_energy_eV": {"r2SCAN": 1.392}, "r2SCAN": {"neighbours_ang": "4 C at 1.986, 3 Si at 2.320, 3 Si at 2.325", "bader_charge_e": 0.7, "gap_on_a_mesh_that_misses_the_band_edges_eV": 2.48}}, {"height_ang": 12.28, "segregation_energy_eV": {"r2SCAN": 2.025}, "r2SCAN": {"neighbours_ang": "4 Si at 2.110, 3 C at 2.205, 3 C at 2.218", "bader_charge_e": 0.7, "gap_on_a_mesh_that_misses_the_band_edges_eV": 2.36}}, {"height_ang": -12.88, "segregation_energy_eV": {"r2SCAN": 1.772}, "r2SCAN": {"neighbours_ang": "4 Si at 2.110, 3 C at 2.205, 3 C at 2.217", "bader_charge_e": 0.7, "gap_on_a_mesh_that_misses_the_band_edges_eV": 2.5}}, {"height_ang": 12.89, "segregation_energy_eV": {"r2SCAN": 1.645}, "r2SCAN": {"neighbours_ang": "4 C at 1.986, 3 Si at 2.320, 3 Si at 2.325", "bader_charge_e": 0.7, "gap_on_a_mesh_that_misses_the_band_edges_eV": 2.39}}, {"height_ang": 15.08, "role": "the reference", "stands_at_eV": 0.251, "r2SCAN": {"neighbours_ang": "3 C at 2.087, 3 Si at 2.187, 3 C at 2.367, 3 Si at 2.474", "bader_charge_e": 0.7, "gap_on_a_mesh_that_misses_the_band_edges_eV": 2.47}}], "clean_fault_r2SCAN": {"energy_mJ_per_m2": -4.2, "expansion_along_the_normal_ang": -0.015, "volume_for_each_site_ang3": 10.31}, "perfect_crystal_r2SCAN": {"space_group": "P6_3mc (186)", "unstrained_cell_to_which_the_indices_refer": {"a_ang": 3.076, "b_ang": 3.076, "c_ang": 10.071, "alpha": 90.0, "beta": 90.0, "gamma": 120.0}, "bulk_modulus_at_fixed_shape_and_sites_GPa": 228, "unstrained_gap_on_its_own_denser_mesh_eV": 2.61}, "structures_r2SCAN": {"about": "The atoms are those nearest the guest, in Å from it, with z along the fault's normal.", "cell_ang": [[9.228, -5.328, 0.0], [0.0, 10.655, 0.0], [0.0, 0.0, 30.199]], "at_a_height_of_-0.02_ang": ["Na 0.000 0.000 0.000", "C -1.593 -0.920 0.986", "C 1.593 -0.920 0.986", "C 0.000 1.839 0.986", "Si -1.682 -0.971 -1.006", "Si 1.682 -0.971 -1.006", "Si 0.000 1.942 -1.006", "C 1.540 0.889 -1.561", "C 0.000 -1.779 -1.561", "C -1.541 0.889 -1.561", "Si 1.595 0.921 1.652", "Si 0.000 -1.842 1.652", "Si -1.595 0.921 1.652"], "at_the_reference": ["Na 0.000 0.000 0.000", "C -1.593 -0.918 0.985", "C 1.593 -0.918 0.985", "C 0.000 1.841 0.985", "Si -1.683 -0.970 -1.006", "Si 1.682 -0.970 -1.006", "Si 0.000 1.944 -1.006", "C 0.000 -1.777 -1.562", "C 1.540 0.891 -1.562", "C -1.541 0.891 -1.562", "Si 0.000 -1.841 1.651", "Si -1.596 0.923 1.651", "Si 1.595 0.923 1.650"]}, "run_times": ["r²SCAN relaxation of the perfect crystal, in VASP (8 atoms): 614 s on 16 vCPUs (AMD EPYC).", "r²SCAN relaxation of a fault, with single points of it and of the perfect crystal, in VASP, 2 runs (24 to 48 atoms): 314 to 863 s each on 32 vCPUs (AMD EPYC).", "a search of a guest's sites and forms on the learned potential PET-MAD (288 atoms): 377 s on 16 vCPUs (AMD EPYC).", "r²SCAN runs of the wide cell without a guest, in VASP, 2 runs (288 atoms): 691 to 7,071 s each on 32 vCPUs (AMD EPYC, Intel Xeon).", "r²SCAN relaxation and single point of a guest at one site, in VASP, 27 runs (289 atoms): 3,042 to 9,627 s each on 32 vCPUs (AMD EPYC, Intel Xeon).", "HSE06 single points on r²SCAN's structures, in VASP, 2 runs (289 atoms): 2,561 to 3,731 s each on 32 vCPUs (AMD EPYC).", "PBEsol search for the perfect crystal's volume, in VASP (8 atoms): 41 s on 16 vCPUs (AMD EPYC).", "PBEsol single points on r²SCAN's structures, in VASP, 2 runs (289 atoms): 395 to 405 s each on 32 vCPUs (AMD EPYC)."]}